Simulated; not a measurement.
{"formula": "SiTe2", "space_group": "Ibam", "property": "band gap", "method": {"name": "HSE06, without phonons or spin–orbit coupling, but for the values that name the coupling", "program": "dft", "known_error": "In our tests on 27 semiconductors to which it gave under 1 eV, HSE06 missed the measured gap by 0.2 eV on average."}, "notes": ["The change that spin–orbit coupling makes to the gap is from HSE06 made self-consistent with it.", "In our tests on 16 gaps under 4 eV, HSE06 with the coupling was 0.2 eV narrower than measured on average, and it can be 1 eV narrower in an ionic crystal.", "Coordinates of k are in the reciprocal axes of the conventional cell."], "structure": {"cell": {"a": 6.79, "b": 9.488, "c": 6.438}, "sites": [["Si", "4a", 0, 0, 0.25], ["Te", "8j", 0.2185, 0.1326, 0]], "relaxed_in": "r²SCAN+rVV10", "starting_structure": "a guess, made by putting other elements into a known structure and scaling its cell"}, "values": {"band_gap_eV": 0.77, "gap_type": "indirect", "valence_top_at": "Γ", "conduction_bottom_at": "zone-boundary point k = (0, 1, 0)", "least_direct_gap_eV": 0.9, "least_direct_gap_at": "zone-boundary point k = (0, 1, 0)", "band_gap_with_spin_orbit_eV": 0.6, "least_direct_gap_with_spin_orbit_eV": 0.93}, "ground_state": {"method": "r²SCAN+rVV10", "program": "dft", "energy_above_hull_meV_per_atom": 32, "band_gap_eV": 0.36, "band_gap_with_spin_orbit_eV": 0.22, "magnetic_order": "none"}, "notes_on_the_results": {"notes": ["The remaining notes are on the crystal's structure and ground state.", "The crystal lies 32 meV per atom above another structure of this formula, one built by analogy with a form of SiS₂, in space group P2_1/c, whose strongest bonds, judged by their lengths, form a three-dimensional network."]}, "run_times": {"this_property": ["HSE06 single point with band energies, 2 runs (6 atoms): 8 s (3×3×3 k-mesh, bands at 1 k-point) and 14 s (75 k-points, bands at 4 k-points) on 16 vCPUs (AMD EPYC).", "HSE06+SOC single point with band energies (6 atoms, 3×3×3 k-mesh, bands at 1 k-point): 33 s on 16 vCPUs (AMD EPYC).", "Together these used 15 vCPU-minutes."]}}